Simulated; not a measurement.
{"formula": "Cs2CoVSe4", "space_group": "Fddd", "property": "magnetic ground state among collinear orders", "method": {"name": "r²SCAN+rVV10", "program": "dft", "known_error": "On insulators without a U in our tests, it told rightly whether a magnet has a net moment or is an antiferromagnet in 124 of 135, missed measured ordered moments by 0.4 μB on average, and gave an order to 9 of 22 that really have none. Its competing phases and elements may have used any of our builds. Put on one zero, their energies agreed within 0.13 meV per atom in nine of ten, but about one magnetic run in fifty ended in another state."}, "notes": ["The moments are spins alone, and a site's is that within a sphere whose radius is about 0.4 of its atom's shortest bond.", "r²SCAN's large moments can open a gap in a chalcogenide or pnictide of Fe, Co or Ni that is really a metal, as FeSe is, though a real gap may also be over twice as wide."], "caution": "Some of these results are doubtful; see the notes after them.", "structure": {"origin_choice": 2, "cell": {"a": 5.646, "b": 14.284, "c": 25.046}, "sites": [["Cs", "16g", 0.125, 0.125, 0.447], ["Co", "8a", 0.125, 0.125, 0.125], ["V", "8b", 0.125, 0.125, 0.625], ["Se", "32h", 0.1174, 0.2825, 0.9276]], "relaxed_in": "r²SCAN+rVV10", "starting_structure": "a guess, made by putting other elements into another crystal's structure, and relaxing or resizing it with learned potentials"}, "values": {"magnetic_order": "antiferromagnetic", "kind_of_order_is_decided_in_this_method": false, "net_moment_μB_per_formula_unit": 0.0, "site_moments_μB": {"Co": [2.01, -2.01], "V": [0.49, -0.49], "Se": [0.06, -0.06]}, "list_of_orders": [{"order": "the ground state's order (spins opposed in none of the Co–Co pairs at 5.66 Å and half at 7.35 Å)", "energy_meV_per_magnetic_atom": -1.2}, {"order": "spins opposed in none of the Co–Co pairs at 5.66 Å and all at 7.35 Å", "energy_meV_per_magnetic_atom": 0.0}, {"order": "parallel spins on Co with V opposed", "energy_meV_per_magnetic_atom": 0}, {"order": "spins opposed in all of the Co–Co pairs at 5.66 Å and 1/4 at 7.35 Å (no moment on V)", "energy_meV_per_magnetic_atom": 30}]}, "ground_state": {"method": "r²SCAN+rVV10", "program": "dft", "energy_above_hull_meV_per_atom": 0}, "notes_on_the_results": {"notes": ["By their coarse meshes of k-points, the list's energies can be several meV off.", "The magnetic order is undecided, since the lowest states are too close to rank with confidence. One of them has a net moment of 2.0 μB per formula unit, and the values are for another. Spins are parallel out to 5.65 Å, and opposed in half of the Co–Co pairs at 7.35 Å and in all at 7.68 Å. The spins form alternating (101) layers, 2.8 Å apart.", "This is the lowest state found from 11 collinear starts. The list's distances and energies, per Co, are from rougher runs with fewer k-points, on the structure to which parallel spins first relaxed. With the two compared states relaxed and with the full k-points, this state lies 0.9 meV per Co below the state whose large Co spins are parallel. In the rougher runs, an opposed order at 0.0 meV per Co has a gap in r²SCAN+rVV10 that is 0.07 eV wider than parallel spins'. The list leaves out further states, from +30 up.", "Parallel spins gain 11.2 meV per Co by a distortion that changes the crystal's symmetry, to which an opposed order led, and the comparison allows for that.", "In its magnetic order, a distortion strains the crystal by up to 1.3% and shifts atoms by up to 0.08 Å, which is averaged out in the structure that is given. Before that averaging, Co has 4 Se (2 at 2.35 and 2 at 2.38 Å)."]}}